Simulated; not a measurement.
{"formula": "Fr2NaLuI6", "space_group": "Fm-3m", "property": "Bader charges", "method": {"name": "r²SCAN+rVV10, with Bader's analysis of the density", "program": "our DFT code", "known_error": "In our tests on over 100 crystals, our DFT code's and VASP's mean charges of an element differed by 0.01 e in the median, and by about 0.3 e at most, in perchlorates, where our DFT code's match a calculation with all the electrons."}, "notes": ["A Bader charge is not an oxidation state: in a salt it's usually smaller, and in an alloy it also counts how the atoms share the space.", "Our own script averages the atoms' charges, and gives any maximum of the density on a bond between two like atoms of a non-metal or metalloid to those atoms.", "The values leave out spin–orbit coupling.", "The remaining notes are on the crystal's structure and ground state.", "Nearly all the compounds of Fr from which the hull is built are copies of like elements' compounds, so a missing competing phase is likelier than usual.", "The gap of a halide in r²SCAN+rVV10 is typically 25 to 35% too narrow, by our tests.", "With spin–orbit coupling a gap in r²SCAN+rVV10 is usually too narrow, so it needn't be nearer the real one than the gap without."], "values": {"mean_charges_e": {"Fr": 0.86, "Na": 0.86, "Lu": 1.93, "I": -0.75}, "mean_basin_volumes_Å3": {"Fr": 47.6, "Na": 9.5, "Lu": 15.0, "I": 52.8}}, "structure": {"cell": {"a": 12.049}, "sites": [["Fr", "8c", 0.25, 0.25, 0.25], ["Na", "4a", 0, 0, 0], ["Lu", "4b", 0.5, 0.5, 0.5], ["I", "24e", 0.2554, 0, 0]], "relaxed_in": "r²SCAN+rVV10", "starting_structure": "a guess, made by putting other elements into another crystal's structure, with its cell estimated from like compounds, by learned potentials and a fit to DFT's volumes"}, "ground_state": {"method": "r²SCAN+rVV10", "program": "our DFT code", "energy_above_hull_meV_per_atom": 4, "magnetic_order": "none"}, "run_times": {"this_property": ["Our DFT code, r²SCAN+rVV10 single point with Bader charges (10 atoms, 5×5×5 k-mesh): 67 s on 4 vCPUs (Intel Xeon)."]}}